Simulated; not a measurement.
{"reaction": "Ni(CH2CHCH2)Cp + CH3OH → Ni(CH2CHCH2)(CH3O) + CpH", "what": "Protolysis in the gas: the CH3O of CH3OH takes the place of Cp on Ni, and that leaves with its H.", "abbreviations": {"CpH": "cyclopentadiene, C5H6", "Cp": "cyclopentadienyl, C5H5", "CH2CHCH2": "allyl"}, "about": "One reaction of two uncharged molecules in the gas. The first is a precursor for atomic layer or chemical vapour deposition, a fragment of one or the product of its earlier exchanges, and the other a co-reactant, etchant, by-product or radical that it may meet. Such reactions run where doses overlap, and are only analogues of those on a surface. The reaction was listed by rule, so the same pair may react faster in another way, and its molecules may never have been made. Each is taken as a monomer, though some, such as BH3 and many of Al's, dimerise. Formulas show which atoms are joined, and no multiple bonds.", "method": {"program": "PySCF 2.15.1, in Gaussian basis sets with density fitting. Elements beyond Kr have scalar-relativistic core potentials, and lighter ones no relativity.", "search": "The learned potential OrbMol-v2 searched each molecule's shapes, conformers and spins. It sought the path from random guesses with the bonds half made, and by drawing the free molecules together, and followed each saddle down on both sides. Isomers of one complex are taken to interconvert freely.", "structures": "The lowest few forms of each molecule and the lowest path's saddles were relaxed in ωB97X-D3(BJ), in def2-TZVP with def2-SVP on C and H. So were that path's intermediates, and the reactants' complex and the deepest one where the potential binds them by over 34 kJ/mol, in one whole spin. That functional also gave the harmonic vibrations (by finite differences), the dipoles, the Mayer bond orders and the Hirshfeld charges, whose free atoms are spherical, spin-restricted Hartree–Fock ones.", "energies": "Single points on those structures in def2-TZVPD, with no counterpoise correction. ωB97M-V is the main method, and each molecule has the spin that is lowest in it. Open shells are unrestricted, and so is a singlet saddle, pair's complex or molecule with a partly filled d shell, where ωB97X-D3(BJ) finds that lower. Those states were tested for stability only in that functional, from which the others start. The d⁰ molecules of Cr, Ru and Os were tested too, unless a doubt says otherwise, but are taken as open shells only where all four functionals prefer that by 8 kJ/mol or more, since exact exchange favours it. Other singlet molecules are restricted and untested. r²SCAN has no exact exchange, and usually puts barriers too low. Spin–orbit coupling is left out, but for the levels of free O, OH and halogen atoms, which are from separate first-order PBE0 runs in our DFT code.", "CCSD(T)": "On restricted Hartree–Fock orbitals with a frozen core, in def2-TZVPP, plus MP2's change on going to def2-QZVPP. It isn't extrapolated to a complete basis. Transition metals' outer s and p shells, and the d shells of Ga to Br and In to I, are correlated in these valence bases with no counterpoise correction, which overbinds their saddles and complexes (by up to 26 kJ/mol, or 39%, in a few tests in MP2).", "thermal_terms": "Ideal gases at 1 bar, of rigid rotors with unscaled harmonic vibrations, each in one conformer. The entropy of modes under about 100 cm⁻¹ is damped by Grimme's formula. All the methods share these terms.", "rates": "Transition-state theory from the free reactants over each saddle, with Eckart's tunnelling. That is in series with their meeting, as hard spheres 5 Å across, and with the products' parting, by detailed balance with such a meeting (or for a single product, with its falling apart at kT/h). They're forward rates, in the limit of high pressure, with any complex in a steady state. An error of 10 kJ/mol changes one eightfold at 300 °C. The shared entropies' error can be tenfold too, and isn't in the spread."}, "known_errors": ["Against measurements on small molecules, ωB97M-V missed three of our five marks. Its reaction enthalpies are off by 7 kJ/mol on average (8%) in 27 cases with no transition metal, which passed, and by 20 (24%) in 14 with one, which missed. Its 16 rates of abstraction are off threefold on average, which passed. Its 12 other rates are off twentyfold, and their changes between like cases by 106%, which missed. The worst are its only two of transition metals: Ti(NMe2)4 with NH3 is ten million times too slow, for no known reason, and Fe(CO)4 with H2, which changes spin, 20,000 times too fast. Its 20 activation energies are off by 7 kJ/mol (42%), which missed. In that order CCSD(T), which lacks that Ti case, is off by 6%, 16%, elevenfold, eightfold and 21%. Four more cases have no calculated rate. Nearly all the rates are of silanes and germanes, and none is of Mo, W, Ru, Rh or Ir, nor of an exchange between centres, a silylation, an addition to an oxo or a transfer of O.", "In 47 random cases with a rate, most of them small, a separate search from other random starts gave one over ten times higher in 1 (2%), by 300,000 times, and over ten times lower in 2.", "DFT refines only the potential's lowest saddle for a stage, unless that fails. "], "molecules": {"Ni(CH2CHCH2)Cp": {"spin": "singlet", "reacting_bonds": ["Ni–C 2.08 Å, order 0.43; summed over that group's 5 donor atoms, 1.74"], "charges_e": ["Ni +0.10"], "dipole_D": 0.98, "symmetry_number": 1}, "CH3OH": {"spin": "singlet", "reacting_bonds": ["H–O 0.96 Å, order 0.98"], "dipole_D": 1.78, "symmetry_number": 1}, "Ni(CH2CHCH2)(CH3O)": {"spin": "singlet", "reacting_bonds": ["Ni–O 1.74 Å, order 0.88"], "charges_e": ["Ni +0.21"], "dipole_D": 2.81, "symmetry_number": 1}, "CpH": {"spin": "singlet", "reacting_bonds": ["H–C 1.11 Å, order 0.92"], "dipole_D": 0.49, "symmetry_number": 2}}, "reaction_enthalpy_at_298_K_kJ_mol": {"ωB97M-V": 135.8, "PW6B95-D3(BJ)": 137.4, "PBE0-D3(BJ)": 133.1, "r²SCAN-D4": 133.2, "CCSD(T)": 150.8, "range": "17.7 kJ/mol, 13% of their mean size", "signs": "agree"}, "of_which_zero_point_kJ_mol": -3.1, "reaction_entropy_at_298_K_J_mol_K": 24.7, "ωB97M-V_reaction_free_energy_at_1_bar_kJ_mol": {"100 °C": 126.9, "200 °C": 124.9, "300 °C": 123.1, "400 °C": 121.4}, "paths": [{"whole_spin": "singlet", "tries": 160, "path": "The lowest found. A lower one may exist.", "stages": [{"saddle_between": "the reactants' complex and the products' complex, by descents on the potential, whose saddle is like this one", "imaginary_mode_cm-1": "880i", "enthalpy_over_the_free_reactants_at_298_K_kJ_mol": {"ωB97M-V": 83.6, "PW6B95-D3(BJ)": 89.1, "PBE0-D3(BJ)": 74.1, "r²SCAN-D4": 66.3, "range": "22.8 kJ/mol, 29% of their mean size", "signs": "agree"}, "of_which_zero_point_kJ_mol": -8.2, "entropy_at_298_K_J_mol_K": -162.9, "parting": ["Ni–C 2.23 Å, order 0.36; summed over that group's 5 donor atoms, 0.77", "H–O 1.39 Å, order 0.26"], "forming": ["Ni–O 1.88 Å, order 0.56", "H–C 1.26 Å, order 0.61"], "charge_on_the_first_reactants_atoms_e": 0.12, "structure_Å": "Ni 0.00 0.00 0.00; C -0.59 -1.71 0.87; H 0.13 -1.76 1.69; H -0.74 -2.64 0.31; C -1.62 -0.75 0.90; H -2.50 -0.87 0.26; C -1.30 0.52 1.42; H -0.61 0.61 2.27; H -1.98 1.36 1.27; C 0.85 -1.11 -1.73; H 0.35 -2.06 -1.58; C 0.68 -0.29 -2.92; H -0.11 -0.42 -3.67; C 1.66 0.67 -2.92; H 1.78 1.46 -3.67; C 2.42 0.59 -1.68; H 3.46 0.92 -1.59; C 1.94 -0.62 -1.01; H 2.42 -1.10 -0.16; C -0.23 2.73 -0.88; H -1.21 2.80 -0.37; H 0.25 3.72 -0.82; H -0.42 2.50 -1.95; O 0.59 1.76 -0.27; H 1.69 1.39 -1.03"}], "lowest_complexes_found": [{"what": "the products' complex", "enthalpy_over_the_free_reactants_at_298_K_kJ_mol": {"ωB97M-V": 59.3, "PW6B95-D3(BJ)": 67.6, "PBE0-D3(BJ)": 61.5, "r²SCAN-D4": 48.3, "range": "19.3 kJ/mol, 33% of their mean size", "signs": "agree"}, "entropy_at_298_K_J_mol_K": -159.7, "parting": ["Ni–C 2.18 Å, order 0.39; summed over that group's 5 donor atoms, 0.78", "H–O 4.56 Å, order 0.00"], "forming": ["Ni–O 1.82 Å, order 0.74", "H–C 1.10 Å, order 0.91"], "charge_on_the_first_reactants_atoms_e": 0.27}]}], "rates": {"°C": [100, 200, 300, 400], "log10_rate_constant_cm3_per_molecule_and_s": {"ωB97M-V": [-27.3, -24.1, -22.4, -21.1], "PW6B95-D3(BJ)": [-27.8, -24.7, -22.9, -21.6], "PBE0-D3(BJ)": [-26.9, -23.3, -21.5, -20.4], "r²SCAN-D4": [-26.9, -23.0, -20.9, -19.8], "range": [0.9, 1.7, 2.0, 1.8]}, "ωB97M-V_log10_chance_per_collision": [-18.0, -14.8, -13.1, -11.9], "ωB97M-V_limited_at_300_°C_by": "a saddle", "ωB97M-V_tunnelling_factor_at_the_highest_saddle": [1.0, 1.0, 1.0, 1.0]}, "doubts": ["Some of these results are doubtful; see the notes after them."], "notes_on_the_results": {"doubts": ["CCSD(T) is unsure for Ni(CH2CHCH2)Cp, whose T1 diagnostic is 0.048.", "CCSD(T) is unsure for Ni(CH2CHCH2)(CH3O), whose T1 diagnostic is 0.063."]}, "run_times": ["search over shapes, conformers and spins, with the learned potential OrbMol-v2, 4 runs (6 to 19 atoms): 12 to 191 s each on 4 vCPUs (AMD EPYC).", "ωB97X-D3(BJ) relaxations and vibrations, and single points in four functionals, in PySCF, 2 runs (14 to 19 atoms): 1,217 to 1,403 s each on 8 vCPUs (Intel Xeon).", "ωB97X-D3(BJ) relaxations and vibrations, and single points in four functionals, in PySCF, 2 runs (6 to 11 atoms): 31 to 154 s each on 4 vCPUs (AMD EPYC).", "search for a reaction's path, with the learned potential OrbMol-v2, 2 runs (25 atoms): 1,157 to 1,465 s each on 16 vCPUs (AMD EPYC).", "ωB97X-D3(BJ) saddle search and vibrations, and single points in four functionals, in PySCF (25 atoms): 2,069 s on 8 vCPUs (AMD EPYC).", "ωB97X-D3(BJ) relaxation of a complex, its vibrations, and single points in four functionals, in PySCF (25 atoms): 2,449 s on 8 vCPUs (AMD EPYC).", "CCSD(T) in a triple-zeta basis, and MP2 in that and a quadruple-zeta one, in PySCF (19 atoms): 6,221 s on 32 vCPUs (AMD EPYC).", "CCSD(T) in a triple-zeta basis, and MP2 in that and a quadruple-zeta one, in PySCF (6 atoms): 21 s on 4 vCPUs (AMD EPYC).", "CCSD(T) in a triple-zeta basis, and MP2 in that and a quadruple-zeta one, in PySCF (14 atoms): 1,801 s on 16 vCPUs (AMD EPYC).", "CCSD(T) in a triple-zeta basis, and MP2 in that and a quadruple-zeta one, in PySCF (11 atoms): 295 s on 8 vCPUs (AMD EPYC)."]}